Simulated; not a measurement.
{"series": "A film of wurtzite Al₀.₆₇Sc₀.₃₃N (0001), 8 cation planes thick, at the polar bulk's lattice, between two like electrodes, polarised upwards, with one added N atom in the layer of cation plane 7", "what_changes": "both electrodes", "about": "These values are gathered from the members' own records, and the series may have further members that aren't given here. A pair of members is compared in the methods that have both. The methods disagree on it if two put it in opposite orders, each by more than any stated margin, and it's otherwise too close to tell if one is within that margin. Signs are counted likewise. A percentage is null where the mean size is within the margin. Agreement between methods doesn't show that they're right.", "quantities": [{"quantity": "the energy to make the defect, in eV, against half of N₂", "methods_and_checks": ["Each is a shorted, periodic stack at 0 K, relaxed in r²SCAN+rVV10 in VASP from one domain, with interfaces that the learned potential PET-MAD proposed. The other methods are single points on that structure. The electrodes are strained onto the film, by amounts and in cells that can differ between members. An alloy is one ordered arrangement. A stack with an electrode of pure Fe, Co or Ni has collinear spin, and any other has no spin, even if it's magnetic. A defect can trade electrons with the electrodes, and a charged one is then a sheet of charge, which can cost more than a dilute one would. These energies have no measured values to be checked against. Faces of nearly the same energy can have very different barriers, and the search can miss a lower one. Between HfO₂, Hf₀.₅Zr₀.₅O₂ and ZrO₂ on one electrode, beyond the usual shift between those films, 30% of the barriers differed by over 0.25 eV (14% of their mean), and the worst by 2.5 eV, which can reverse the change on switching. So such a difference may come from the face that was found, and not from the film or electrode."], "members": [{"member": "Pt(111)", "note": "There is one in 55 Å², and the atom is 15.4 Å above the bottom cation plane. Its cell has 55 Å², with an electrode strained by up to 2%.", "r²SCAN+rVV10": 2.86, "PBEsol": 2.56, "LDA": 2.13, "RPBE": 3.34}, {"member": "Ti-ended TiN(111)", "note": "There is one in 55 Å², and the atom is 16.0 Å above the bottom cation plane. Its cell has 55 Å², with an electrode strained by up to 6%. It has doubts on a distorted electrode and large moves of the atoms near its defect.", "r²SCAN+rVV10": 2.33, "PBEsol": 1.97, "LDA": 1.45, "RPBE": 3.02}], "agreement": {"margin": 0.05, "all methods": {"on_each_member's_sign": {"agree": 2, "disagree": 0}, "on_each_pair's_order": {"agree": 1, "disagree": 0}}, "PBEsol against r²SCAN+rVV10": {"on_each_member's_sign": {"agree": 2, "disagree": 0}, "on_each_pair's_order": {"agree": 1, "disagree": 0}, "mean_difference": -0.33, "mean_absolute_difference_as_percent_of_the_mean_size": 12.7, "mean_absolute_difference_in_changes_between_members_as_percent_of_their_mean_size": 11.3}, "LDA against r²SCAN+rVV10": {"on_each_member's_sign": {"agree": 2, "disagree": 0}, "on_each_pair's_order": {"agree": 1, "disagree": 0}, "mean_difference": -0.805, "mean_absolute_difference_as_percent_of_the_mean_size": 31.0, "mean_absolute_difference_in_changes_between_members_as_percent_of_their_mean_size": 28.3}, "RPBE against r²SCAN+rVV10": {"on_each_member's_sign": {"agree": 2, "disagree": 0}, "on_each_pair's_order": {"agree": 1, "disagree": 0}, "mean_difference": 0.585, "mean_absolute_difference_as_percent_of_the_mean_size": 22.5, "mean_absolute_difference_in_changes_between_members_as_percent_of_their_mean_size": 39.6}}}]}